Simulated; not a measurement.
{"material": "Pm-3m HoMg(111) on P-3m1 MgAl₂C₂(0001)", "family": "metals on semiconductors and insulators", "design": {"substrate": "MgAl2C2", "film": "HoMg", "fit": 1}, "method": "One abrupt interface between two stoichiometric slabs in vacuum, at 0 K, with the film strained to the substrate. Indices are on the axes of each space group's standard setting. Each crystal was relaxed beforehand in r²SCAN+rVV10 in VASP. The learned potential PET-MAD ranked its faces and endings, and with D3 chose the arrangement, and but for magnetic metals and some other magnets set the film's thinning and inner displacements and each slab's far face, which DFT holds as they are. r²SCAN+rVV10 in our DFT code (PAW, 480 eV, dipole correction) relaxed up to 6 Å on each side of the interface, and the same atoms of each slab alone, for up to three pairs of endings. The values are those of the pair with the highest work of separation less the cost of its two cuts, which is the potential's less what the bare slabs gain in DFT. Band edges are those of the unstrained bulk crystals in HSE06, plus any spin–orbit shift from r²SCAN in VASP, lined up by the atoms' potentials in each slab's middle, and followed to the interface along any field there.", "check_against_measurements": {"summary": "The barriers were compared with published measurements on 249 pairs, whatever face was measured and with a pair's two barriers related by its measured gap, and were 0.45 eV off for electrons and 0.53 for holes (root mean square), with the largest misses on wide gaps. Their differences between two substrates under one metal beat predicting none, though for electrons only narrowly without the gaps of over 5 eV, but those between two metals on one substrate didn't: they were 0.44 eV off against 0.38, though 70% of those measured at 0.2 eV or more had the right sign. The works were compared with those of 62 pairs, mostly from liquid drops on ceramics or glass and then raised by 28% (the median by which the solid metals' calculated surface energies exceed their liquids' measured surface tensions), and were 0.76 J/m² too high on average, most of all on nitrides, SiC and diamond, and their differences were worse than predicting none (1.04 against 0.54 J/m²). The dipole is unchecked. Where two metals' barriers were calculated to differ by 0.65 eV or more, the measured difference was typically a third of that, so a ranking of metals is the calculation's, and may not hold in real contacts. The 25 electron barriers that were calculated at 0.6 eV or less, with 1.5 eV or more for holes, were 0.5 eV too low on average. About a fifth of the library was added after this comparison: most of its magnets, ordered alloys and semimetals, every crystal of over 24 atoms, and those with Pr, Nd or a noble gas. Eleven electron barriers with those metals, seven of them Cr's, were then 0.77 eV off, or 0.43 without Cr on BN, which was 2.2 eV too low. Three more were stopped unfinished.", "properties": {"electron barrier": {"bar": "missed, with an error in a change of substrate of 0.63 eV, against a bar of 0.40 and 1.31 for predicting no change", "least_change_taken_as_resolved": "0.65 eV"}, "hole barrier": {"bar": "missed, with an error in a change of substrate of 0.80 eV, against a bar of 0.40 and 1.71 for predicting no change", "least_change_taken_as_resolved": "0.8 eV"}}, "failed": {"a barrier's change between two metals on one substrate": "an error of 0.44 eV, against a bar of 0.40 and 0.38 for predicting no change", "work of separation": "an error in a change of 1.04 J/m², against a bar of 0.45 and 0.54 for predicting no change"}}, "known_limit": "Against measurements of liquid metals on crystals with a gap, this method's works of separation did worse than predicting no change. They are those of ideal, clean faces, and can be many times the measured ones, above all on diamond, SiC and nitrides. Where our DFT code holds a lanthanide's 4f shell in the core, it uses pslibrary's PAW files with an added f projector. That projector was set by agreement with VASP, so a repeat in VASP isn't wholly independent.", "warnings": ["The 4f electrons of Ho are held in the core, as for a trivalent atom, by pslibrary's PAW files with an added f projector that was set by agreement with VASP.", "Nothing tests how far the two crystals would react in time, or whether this interface could be grown. Other faces, endings or oxygen contents can give very different values."], "caution": "Some of these results are doubtful; see the notes after them.", "substrate": {"formula": "MgAl2C2", "space_group": "P-3m1", "lattice_lengths_A": [3.366, 3.366, 5.76], "face": "(0001)", "cells_in_the_ending": 1, "outer_planes_before_relaxing": "Al, C at 0.5 Å, Mg at 2.0 Å", "on_the_relaxed_bare_face": "each element's outermost atom lies at a depth of 0.0 Å for Al, 0.4 Å for C and 2.0 Å for Mg", "hse06_gap_eV": 2.53, "r2scan_rvv10_gap_without_spin_orbit_coupling_eV": 2.13, "spin_orbit_coupling_included": false, "bare_ionisation_energy_eV": 4.26, "bare_electron_affinity_eV": 1.74}, "film": {"formula": "HoMg", "space_group": "Pm-3m", "lattice_lengths_A": [3.764, 3.764, 3.764], "face": "(111)", "cells_in_the_ending": 1, "outer_planes_before_relaxing": "Mg, Ho at 1.1 Å, Mg at 2.2 Å", "on_the_relaxed_bare_face": "each element's outermost atom lies at a depth of 0.0 Å for Mg and 1.2 Å for Ho", "note": "The lattice lengths are the unstrained crystal's, and the bare levels the strained film's.", "bare_work_function_eV": 3.74}, "fit": "3 cells of HoMg(111) on 7 of MgAl₂C₂(0001), with [11-2] along [5-4-10], in 68.7 Å² and 176 atoms; the film is strained by −3.4% and −3.4% in the plane and +1.1% along its normal", "values": {"electron_barrier_eV": 1.52, "hole_barrier_eV": 1.0, "work_of_separation_J_per_m2": 1.76, "shortest_distance_across_A": 2.49, "interface_dipole_eV": 0.48}, "standard_errors": {}, "definitions": {"electron_barrier_eV": "The substrate's conduction edge less the Fermi level.", "hole_barrier_eV": "The Fermi level less the substrate's valence edge.", "work_of_separation_J_per_m2": "The energy to part the interface into two relaxed slabs, with the film still strained.", "shortest_distance_across_A": "The shortest distance between an atom of the substrate and one of the film.", "interface_dipole_eV": "How far joining raises the film's levels against the substrate's, from where a common vacuum level puts them."}, "search": ["the learned potential PET-MAD, with D3's dispersion, relaxed 32 placings of 2 pairs of endings, and has a work of separation of 1.82 J/m² for this one", "MgAl₂C₂ ends, before relaxing and in one cell of its face, in Al, C at 0.5 Å, Mg at 2.0 Å", "HoMg ends, before relaxing and in one cell of its face, in Mg, Ho at 1.1 Å, Mg at 2.2 Å", "the potential has no spin, and was given Y in place of Ho"], "other_endings": ["in the same DFT with HoMg ending in Ho, Mg at 1.1 Å, Ho at 2.2 Å, which ranks 0.16 J/m² behind: electron barrier 1.61 eV, hole barrier 0.92 eV, dipole −0.64 eV and work of separation 1.60 J/m², with a bare work function of 2.71 eV for HoMg and Ho–C nearest across (its joined cell's furthest atom, of Al, moved 1.49 Å; less sure, for a rearranged joined cell)"], "bonding": "shortest distance across 2.49 Å (Mg–C, the film's atom first); contacts within 1.17 times their covalent radii and 0.7 Å of both atoms' shortest: Mg–C 4.4 per nm² at 2.49 Å, Ho–C 4.4 per nm² at 2.59–2.80 Å, Mg–Al 13.1 per nm² at 2.74–2.80 Å, Ho–Al 13.1 per nm² at 3.00–3.17 Å", "structure": {"cell_A": [[-1.683, 8.746, 0.0], [-6.732, -5.83, 0.0], [0.0, 0.0, 50.4]], "symbols": "Al C Mg C Al Al C Mg C Al Al C Mg C Al Al C Mg C Al Al C Mg C Al Al C Mg C Al Al C Mg C Al Al C Mg C Al Al C Mg C Al Al C Mg C Al Al C Mg C Al Al C Mg C Al Al C Mg C Al Al C Mg C Al Al C Mg C Al Al C Mg C Al Al C Mg C Al Al C Mg C Al Al C Mg C Al Al C Mg C Al Al C Mg C Al Al C Mg C Al Al C Mg C Al Al C Mg C Al Al C Mg C Al Al C Mg C Al Al C Mg C Al Al C Mg C Al Ho Mg Ho Mg Ho Mg Ho Mg Ho Mg Ho Mg Ho Mg Ho Mg Ho Mg Ho Mg Ho Mg Ho Mg Ho Mg Ho Mg Ho Mg Ho Mg Ho Mg Ho Mg", "substrate_atoms": 140, "positions_from_the_learned_potential_A": [[-3.37, -1.94, 7.45], [-5.05, -0.97, 7.89], [-5.05, -2.91, 9.47], [-3.37, -1.94, 11.03], [-5.05, -0.97, 11.49], [-3.37, -1.94, 13.22], [-5.05, -0.97, 13.68], [-5.05, -2.92, 15.24], [-3.37, -1.94, 16.79], [-5.05, -0.97, 17.26], [-3.37, -1.94, 18.98], [-5.05, -0.97, 19.44], [-5.05, -2.92, 21.0], [-3.37, -1.94, 22.55], [-5.05, -0.97, 23.02], [-3.36, -1.94, 24.76], [-5.05, -0.97, 25.22], [-5.03, -2.88, 26.82], [-3.36, -1.96, 28.37], [-5.04, -0.98, 28.96], [-5.05, 0.98, 7.45], [-6.73, 1.95, 7.89], [-6.73, 0.0, 9.47], [-5.05, 0.97, 11.03], [-6.73, 1.94, 11.49], [-5.05, 0.97, 13.22], [-6.73, 1.94, 13.68], [-6.73, 0.0, 15.24], [-5.05, 0.97, 16.79], [-6.73, 1.94, 17.26], [-5.05, 0.97, 18.98], [-6.73, 1.94, 19.44], [-6.73, 0.0, 21.0], [-5.05, 0.97, 22.55], [-6.73, 1.94, 23.02], [-5.05, 0.97, 24.76], [-6.73, 1.95, 25.2], [-6.72, -0.04, 26.82], [-5.04, 0.98, 28.39], [-6.73, 1.95, 28.75], [-1.68, 0.98, 7.45], [-3.37, 1.95, 7.89], [-3.37, 0.0, 9.47], [-1.68, 0.97, 11.03], [-3.37, 1.94, 11.49], [-1.68, 0.97, 13.22], [-3.37, 1.94, 13.68], [-3.37, 0.0, 15.24], [-1.68, 0.97, 16.79], [-3.37, 1.94, 17.26], [-1.68, 0.97, 18.98], [-3.37, 1.94, 19.44], [-3.37, 0.0, 21.0], [-1.68, 0.97, 22.55], [-3.37, 1.94, 23.02], [-1.69, 0.97, 24.76], [-3.37, 1.94, 25.19], [-3.4, 0.0, 26.82], [-1.69, 0.97, 28.23], [-3.36, 1.97, 28.8], [-3.37, 3.89, 7.45], [-5.05, 4.86, 7.89], [-5.05, 2.92, 9.47], [-3.37, 3.89, 11.03], [-5.05, 4.86, 11.49], [-3.37, 3.89, 13.22], [-5.05, 4.86, 13.68], [-5.05, 2.92, 15.24], [-3.37, 3.89, 16.79], [-5.05, 4.86, 17.26], [-3.37, 3.89, 18.98], [-5.05, 4.86, 19.44], [-5.05, 2.92, 21.0], [-3.37, 3.89, 22.55], [-5.05, 4.86, 23.02], [-3.37, 3.89, 24.75], [-5.04, 4.86, 25.19], [-5.04, 2.93, 26.77], [-3.36, 3.89, 28.22], [-5.03, 4.84, 28.8], [-6.73, 3.89, 7.45], [-6.73, -3.88, 7.89], [-6.73, -5.83, 9.47], [-6.73, 3.89, 11.03], [-6.73, -3.89, 11.49], [-6.73, 3.89, 13.22], [-6.73, -3.89, 13.68], [0.0, 0.0, 15.24], [-6.73, 3.89, 16.79], [-6.73, -3.89, 17.26], [-6.73, 3.89, 18.98], [-6.73, -3.89, 19.44], [0.0, 0.0, 21.0], [-6.73, 3.89, 22.55], [-6.73, -3.89, 23.02], [-6.73, 3.9, 24.76], [-6.74, -3.89, 25.2], [-1.68, 8.74, 26.75], [-6.73, 3.9, 28.23], [-6.74, -3.9, 28.75], [-6.73, -1.94, 7.45], [-1.68, 4.86, 7.89], [-1.68, 2.92, 9.47], [-6.73, -1.94, 11.03], [-1.68, 4.86, 11.49], [-6.73, -1.94, 13.22], [-1.68, 4.86, 13.68], [-1.68, 2.92, 15.24], [-6.73, -1.94, 16.79], [-1.68, 4.86, 17.26], [-6.73, -1.94, 18.98], [-1.68, 4.86, 19.44], [-1.68, 2.92, 21.0], [-6.73, -1.94, 22.55], [-1.68, 4.86, 23.02], [-6.73, -1.95, 24.76], [-1.68, 4.85, 25.19], [-1.7, 2.91, 26.76], [-6.74, -1.94, 28.39], [-1.71, 4.85, 28.8], [-1.68, 6.81, 7.45], [-1.68, -0.97, 7.89], [-3.37, 5.83, 9.47], [-1.68, 6.8, 11.03], [-1.68, -0.97, 11.49], [-1.68, 6.8, 13.22], [-1.68, -0.97, 13.68], [-3.37, 5.83, 15.24], [-1.68, 6.8, 16.79], [-1.68, -0.97, 17.26], [-1.68, 6.8, 18.98], [-1.68, -0.97, 19.44], [-3.37, 5.83, 21.0], [-1.68, 6.8, 22.55], [-1.68, -0.97, 23.02], [-1.67, 6.8, 24.76], [-1.68, -0.98, 25.2], [-3.35, 5.82, 26.77], [-1.67, 6.79, 28.24], [-1.67, -0.98, 28.75], [-1.68, 8.73, 42.95], [-5.6, 1.93, 41.79], [-7.85, -0.02, 40.81], [-8.41, 2.9, 39.68], [-5.61, 1.93, 38.51], [-7.85, -0.01, 37.43], [-8.41, 2.9, 36.33], [-5.78, 1.72, 35.03], [-1.56, 5.56, 33.84], [-8.41, 2.91, 33.11], [-5.18, 1.13, 31.3], [-1.64, 6.82, 30.78], [-3.36, 3.87, 42.95], [-7.29, -2.93, 41.79], [-2.8, 0.95, 40.81], [-3.36, 3.88, 39.68], [-7.29, -2.93, 38.51], [-2.8, 0.96, 37.43], [-3.36, 3.88, 36.33], [-7.01, -2.97, 35.02], [-2.81, 1.48, 33.84], [-3.36, 3.88, 31.1], [-6.8, -2.15, 31.31], [-1.68, 0.91, 30.78], [-5.05, -0.99, 42.95], [-3.92, 6.79, 41.79], [-6.17, 4.84, 40.81], [-5.04, -0.98, 39.68], [-3.92, 6.79, 38.51], [-6.17, 4.85, 37.43], [-5.05, -0.98, 36.33], [-2.34, -1.69, 35.02], [-5.72, 4.6, 33.84], [-5.04, -0.98, 33.49], [-3.14, -1.91, 31.32], [-6.77, 3.91, 30.78]], "relaxed_positions_A": [[-3.37, -1.94, 7.45], [-5.05, -0.97, 7.89], [-5.05, -2.91, 9.47], [-3.37, -1.94, 11.03], [-5.05, -0.97, 11.49], [-3.37, -1.94, 13.22], [-5.05, -0.97, 13.68], [-5.05, -2.92, 15.24], [-3.37, -1.94, 16.79], [-5.05, -0.97, 17.26], [-3.37, -1.94, 18.98], [-5.05, -0.97, 19.44], [-5.05, -2.92, 21.0], [-3.37, -1.94, 22.55], [-5.05, -0.97, 23.02], [-3.36, -1.94, 24.76], [-5.05, -0.97, 25.26], [-5.0, -2.9, 26.83], [-3.36, -1.97, 28.48], [-5.03, -0.99, 29.04], [-5.05, 0.98, 7.45], [-6.73, 1.95, 7.89], [-6.73, 0.0, 9.47], [-5.05, 0.97, 11.03], [-6.73, 1.94, 11.49], [-5.05, 0.97, 13.22], [-6.73, 1.94, 13.68], [-6.73, 0.0, 15.24], [-5.05, 0.97, 16.79], [-6.73, 1.94, 17.26], [-5.05, 0.97, 18.98], [-6.73, 1.94, 19.44], [-6.73, 0.0, 21.0], [-5.05, 0.97, 22.55], [-6.73, 1.94, 23.02], [-5.05, 0.97, 24.76], [-6.73, 1.95, 25.21], [-6.74, -0.05, 26.83], [-5.02, 0.99, 28.59], [-6.75, 1.97, 28.75], [-1.68, 0.98, 7.45], [-3.37, 1.95, 7.89], [-3.37, 0.0, 9.47], [-1.68, 0.97, 11.03], [-3.37, 1.94, 11.49], [-1.68, 0.97, 13.22], [-3.37, 1.94, 13.68], [-3.37, 0.0, 15.24], [-1.68, 0.97, 16.79], [-3.37, 1.94, 17.26], [-1.68, 0.97, 18.98], [-3.37, 1.94, 19.44], [-3.37, 0.0, 21.0], [-1.68, 0.97, 22.55], [-3.37, 1.94, 23.02], [-1.69, 0.96, 24.75], [-3.37, 1.94, 25.2], [-3.39, 0.0, 26.83], [-1.7, 0.97, 28.26], [-3.33, 2.03, 28.82], [-3.37, 3.89, 7.45], [-5.05, 4.86, 7.89], [-5.05, 2.92, 9.47], [-3.37, 3.89, 11.03], [-5.05, 4.86, 11.49], [-3.37, 3.89, 13.22], [-5.05, 4.86, 13.68], [-5.05, 2.92, 15.24], [-3.37, 3.89, 16.79], [-5.05, 4.86, 17.26], [-3.37, 3.89, 18.98], [-5.05, 4.86, 19.44], [-5.05, 2.92, 21.0], [-3.37, 3.89, 22.55], [-5.05, 4.86, 23.02], [-3.37, 3.89, 24.74], [-5.05, 4.87, 25.2], [-5.04, 2.97, 26.74], [-3.36, 3.89, 28.12], [-4.98, 4.81, 28.82], [-6.73, 3.89, 7.45], [-6.73, -3.88, 7.89], [-6.73, -5.83, 9.47], [-6.73, 3.89, 11.03], [-6.73, -3.89, 11.49], [-6.73, 3.89, 13.22], [-6.73, -3.89, 13.68], [0.0, 0.0, 15.24], [-6.73, 3.89, 16.79], [-6.73, -3.89, 17.26], [-6.73, 3.89, 18.98], [-6.73, -3.89, 19.44], [0.0, 0.0, 21.0], [-6.73, 3.89, 22.55], [-6.73, -3.89, 23.02], [-6.74, 3.9, 24.75], [-6.74, -3.89, 25.2], [-1.69, 8.74, 26.73], [-6.71, 3.9, 28.27], [-6.75, -3.92, 28.75], [-6.73, -1.94, 7.45], [-1.68, 4.86, 7.89], [-1.68, 2.92, 9.47], [-6.73, -1.94, 11.03], [-1.68, 4.86, 11.49], [-6.73, -1.94, 13.22], [-1.68, 4.86, 13.68], [-1.68, 2.92, 15.24], [-6.73, -1.94, 16.79], [-1.68, 4.86, 17.26], [-6.73, -1.94, 18.98], [-1.68, 4.86, 19.44], [-1.68, 2.92, 21.0], [-6.73, -1.94, 22.55], [-1.68, 4.86, 23.02], [-6.73, -1.95, 24.76], [-1.68, 4.85, 25.2], [-1.72, 2.9, 26.74], [-6.76, -1.93, 28.57], [-1.77, 4.84, 28.82], [-1.68, 6.81, 7.45], [-1.68, -0.97, 7.89], [-3.37, 5.83, 9.47], [-1.68, 6.8, 11.03], [-1.68, -0.97, 11.49], [-1.68, 6.8, 13.22], [-1.68, -0.97, 13.68], [-3.37, 5.83, 15.24], [-1.68, 6.8, 16.79], [-1.68, -0.97, 17.26], [-1.68, 6.8, 18.98], [-1.68, -0.97, 19.44], [-3.37, 5.83, 21.0], [-1.68, 6.8, 22.55], [-1.68, -0.97, 23.02], [-1.67, 6.8, 24.75], [-1.68, -0.98, 25.2], [-3.34, 5.81, 26.75], [-1.67, 6.78, 28.26], [-1.66, -0.98, 28.77], [-1.7, 8.76, 42.72], [-5.62, 1.96, 41.56], [-7.87, 0.01, 40.58], [-8.42, 2.93, 39.45], [-5.62, 1.96, 38.28], [-7.87, 0.02, 37.2], [-8.43, 2.94, 36.1], [-5.81, 1.78, 34.82], [-1.51, 5.57, 33.75], [-8.43, 2.92, 33.01], [-5.17, 1.18, 31.17], [-1.64, 6.83, 30.75], [-3.38, 3.9, 42.72], [-7.3, -2.9, 41.56], [-2.82, 0.99, 40.58], [-3.37, 3.91, 39.45], [-7.3, -2.9, 38.28], [-2.82, 0.99, 37.2], [-3.38, 3.91, 36.1], [-7.05, -2.97, 34.83], [-2.84, 1.45, 33.75], [-3.37, 3.89, 31.48], [-6.86, -2.16, 31.18], [-1.68, 0.91, 30.76], [-5.06, -0.96, 42.72], [-3.94, 6.82, 41.56], [-6.18, 4.87, 40.58], [-5.06, -0.95, 39.45], [-3.94, 6.82, 38.28], [-6.18, 4.88, 37.2], [-5.06, -0.95, 36.1], [-2.32, -1.68, 34.83], [-5.79, 4.68, 33.77], [-5.07, -0.95, 33.25], [-3.08, -1.93, 31.27], [-6.77, 3.93, 30.76]], "largest_force_eV_per_A": 0.069}, "notes_on_the_results": {"warnings": ["The joined cell has rearranged, moving an atom of Mg in HoMg by 1.3 Å, and another search could end elsewhere.", "In the joined cell, through much of the slab of HoMg, some distances between neighbours have changed by about 0.4 Å beyond any strain, so it may no longer have the structure that is named."]}, "run_times": ["structure search with the learned potential PET-MAD and D3 (176 atoms): 361 s on 16 vCPUs (AMD EPYC).", "r²SCAN+rVV10 potentials and edges of a bulk crystal in our DFT code (5 atoms): 4 s on 16 vCPUs (AMD EPYC).", "HSE06 band edges of a bulk crystal in our DFT code (5 atoms): 6 s on 16 vCPUs (AMD EPYC).", "r²SCAN+rVV10 relaxation of a slab in our DFT code, 5 runs (36 to 176 atoms): 67 to 365 s each on 16 vCPUs (Intel Xeon).", "r²SCAN+rVV10 single point of a slab in our DFT code, 5 runs (36 to 176 atoms): 65 to 1,095 s each on 16 vCPUs (Intel Xeon)."]}